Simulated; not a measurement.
{"material": "F-43m CdTe(110) on R-3c GaBO₃(10-11)", "family": "junctions of semiconductors and insulators", "design": {"substrate": "GaBO3", "film": "CdTe", "fit": 1}, "method": "One abrupt interface between two stoichiometric slabs in vacuum, at 0 K, with the film strained to the substrate. Indices are on the axes of each space group's standard setting. Each crystal was relaxed beforehand in r²SCAN+rVV10 in VASP. The learned potential PET-MAD ranked its faces and endings, and with D3 chose the arrangement, and but for magnetic metals and some other magnets set the film's thinning and inner displacements and each slab's far face, which DFT holds as they are. r²SCAN+rVV10 in our DFT code (PAW, 480 eV, dipole correction) relaxed up to 6 Å on each side of the interface, and the same atoms of each slab alone, for up to three pairs of endings. The values are those of the pair with the highest work of separation less the cost of its two cuts, which is the potential's less what the bare slabs gain in DFT. Band edges are those of the unstrained bulk crystals in HSE06, plus any spin–orbit shift from r²SCAN in VASP, lined up by the atoms' potentials in each slab's middle, and followed to the interface along any field there.", "check_against_measurements": {"summary": "The valence offsets were compared with published measurements on 103 pairs, whatever face was measured, and the conduction offsets on 40, many of them derived from measured gaps. They were 0.91 and 0.93 eV off (root mean square). Half of the valence offsets were within 0.38 eV, but 19 missed by over 1 eV, and the worst by 3.9 eV. Sorted afterwards, those with a face that is said to be made neutral by a partly filled plane, or with a warning of a field, did no better than predicting no change, and those with a gap of over 6 eV were about 1.2 eV off. The work and the dipole are unchecked. About a fifth of the library was added after this comparison: most of its magnets, ordered alloys and semimetals, every crystal of over 24 atoms, and those with Pr, Nd or a noble gas.", "properties": {"valence offset": {"bar": "missed, with a mean error in a change of 0.92 eV, against a bar of 0.35 and 1.76 for predicting no change", "least_change_taken_as_resolved": "0.95 eV"}, "conduction offset": {"bar": "missed, with a mean error in a change of 0.70 eV, against a bar of 0.35 and 1.42 for predicting no change", "least_change_taken_as_resolved": "0.95 eV"}}}, "known_limit": "Our DFT code often warns that a k-mesh, which is shifted off Γ, lacks the crystal's symmetry. For 107 bulk crystals with that warning, the HSE06 gaps were within 0.1 eV of VASP's. Its effect on the slabs is untested.", "warnings": ["Nothing tests how far the two crystals would react in time, or whether this interface could be grown. Other faces, endings or oxygen contents can give very different values."], "caution": "Some of these results are doubtful; see the notes after them.", "substrate": {"formula": "GaBO3", "space_group": "R-3c", "lattice_lengths_A": [4.572, 4.572, 14.143], "face": "(10-11)", "cells_in_the_ending": 2, "outer_planes_before_relaxing": "GaO₂, B₂O₂ at 1.1 Å, Ga₂O₂ at 2.0 Å, O₂ at 2.3 Å", "on_the_relaxed_bare_face": "each element's outermost atom lies at a depth of 0.0 Å for O, 0.5 Å for Ga and 1.0 Å for B", "hse06_gap_eV": 6.31, "r2scan_rvv10_gap_without_spin_orbit_coupling_eV": 5.06, "spin_orbit_coupling_included": true, "bare_ionisation_energy_eV": 8.99, "bare_electron_affinity_eV": 2.68}, "film": {"formula": "CdTe", "space_group": "F-43m", "lattice_lengths_A": [6.527, 6.527, 6.527], "face": "(110)", "cells_in_the_ending": 1, "outer_planes_before_relaxing": "CdTe, CdTe at 2.3 Å", "on_the_relaxed_bare_face": "each element's outermost atom lies at a depth of 0.0 Å for Te and 0.8 Å for Cd", "note": "The lattice lengths are the unstrained crystal's, and the bare levels the strained film's.", "hse06_gap_eV": 1.29, "r2scan_rvv10_gap_without_spin_orbit_coupling_eV": 1.17, "spin_orbit_coupling_included": true, "bare_ionisation_energy_eV": 5.43, "bare_electron_affinity_eV": 4.14}, "fit": "3 cells of CdTe(110) on 4 of GaBO₃(10-11), with [1-10] along [1-210], in 89.5 Å² and 240 atoms; the film is strained by +0.0% and −0.9% in the plane and +0.5% along its normal", "values": {"valence_offset_eV": 3.27, "conduction_offset_eV": -1.75, "work_of_separation_J_per_m2": 0.18, "shortest_distance_across_A": 2.02, "interface_dipole_eV": -0.29, "alignment": "straddling (type I), with the lower conduction edge in CdTe and the higher valence edge in CdTe"}, "standard_errors": {}, "definitions": {"valence_offset_eV": "The film's valence edge less the substrate's.", "conduction_offset_eV": "The film's conduction edge less the substrate's.", "work_of_separation_J_per_m2": "The energy to part the interface into two relaxed slabs, with the film still strained.", "shortest_distance_across_A": "The shortest distance between an atom of the substrate and one of the film.", "interface_dipole_eV": "How far joining raises the film's levels against the substrate's, from where a common vacuum level puts them."}, "search": ["the learned potential PET-MAD, with D3's dispersion, relaxed 32 placings, and has a work of separation of 0.20 J/m² for this one", "GaBO₃(10-11) is made neutral by a partly filled outer plane, and ends, before relaxing and in 2 cells of its face, in GaO₂, B₂O₂ at 1.1 Å, Ga₂O₂ at 2.0 Å, O₂ at 2.3 Å", "CdTe ends, before relaxing and in one cell of its face, in CdTe, CdTe at 2.3 Å"], "other_endings": [], "bonding": "shortest distance across 2.02 Å (Te–O, the film's atom first); contacts within 1.17 times their covalent radii and 0.7 Å of both atoms' shortest: Te–O 1.1 per nm² at 2.02 Å, Cd–O 2.2 per nm² at 2.31–2.34 Å, Cd–Ga 1.1 per nm² at 2.56 Å, Te–Ga 1.1 per nm² at 2.58 Å", "structure": {"cell_A": [[4.572, 0.0, 0.0], [0.0, 19.583, 0.0], [0.0, 0.0, 53.76]], "symbols": "O O Ga B O B O O O Ga Ga O O B O B O O O Ga Ga O O B O B O O O Ga Ga O O B O B O O O Ga Ga O O B O B O O O Ga Ga O O B O B O O O Ga Ga O O B O B O O O Ga Ga O O B O B O O O Ga Ga O O B O B O Ga O O O O Ga B O B O O O Ga Ga O O B O B O O O Ga Ga O O B O B O O O Ga Ga O O B O B O O O Ga Ga O O B O B O O O Ga Ga O O B O B O O O Ga Ga O O B O B O O O Ga Ga O O B O B O O O Ga Ga O O B O B O Ga O O Cd Te Cd Te Cd Te Cd Te Cd Te Cd Te Cd Te Cd Te Cd Te Cd Te Cd Te Cd Te Cd Te Cd Te Cd Te Cd Te Cd Te Cd Te Cd Te Cd Te Cd Te Cd Te Cd Te Cd Te Cd Te Cd Te Cd Te Cd Te Cd Te Cd Te", "substrate_atoms": 180, "positions_from_the_learned_potential_A": [[2.99, 3.42, 6.78], [0.84, 10.77, 7.21], [4.53, 2.6, 7.31], [2.36, 4.02, 7.83], [0.97, 4.11, 7.81], [0.04, 9.82, 7.91], [3.33, 9.54, 7.65], [3.75, 1.95, 8.91], [1.5, 6.59, 8.68], [0.04, 5.53, 9.03], [2.28, 0.59, 8.91], [3.03, 4.42, 8.98], [0.72, 9.32, 9.03], [4.55, 2.18, 9.98], [1.34, 2.19, 9.86], [2.2, 7.0, 9.75], [3.59, 7.07, 9.73], [0.69, 4.74, 10.65], [2.99, 9.69, 10.62], [2.29, 3.62, 10.83], [4.56, 8.49, 10.73], [3.89, 2.5, 11.13], [1.57, 7.35, 10.97], [0.0, 5.1, 11.79], [3.2, 5.13, 11.73], [2.29, 0.21, 11.78], [0.91, 0.22, 11.74], [1.6, 2.86, 12.54], [3.88, 7.76, 12.54], [2.29, 6.59, 12.73], [4.57, 1.69, 12.73], [0.69, 5.42, 12.93], [2.97, 0.52, 12.93], [2.29, 3.18, 13.68], [3.66, 3.18, 13.68], [4.57, 8.08, 13.68], [1.38, 8.08, 13.68], [2.97, 5.84, 14.44], [0.69, 0.95, 14.44], [4.57, 4.68, 14.64], [2.29, 9.57, 14.64], [1.6, 3.51, 14.83], [3.88, 8.4, 14.83], [2.29, 6.17, 15.59], [0.91, 6.17, 15.59], [4.57, 1.27, 15.59], [3.19, 1.27, 15.59], [3.88, 3.93, 16.35], [1.6, 8.83, 16.35], [4.57, 7.66, 16.54], [2.29, 2.76, 16.54], [2.97, 6.49, 16.74], [0.69, 1.59, 16.74], [4.57, 4.25, 17.5], [1.38, 4.25, 17.5], [2.29, 9.15, 17.5], [3.66, 9.15, 17.5], [0.69, 6.91, 18.25], [2.97, 2.02, 18.25], [2.29, 5.74, 18.45], [4.57, 0.85, 18.45], [3.88, 4.57, 18.65], [1.6, 9.47, 18.65], [0.01, 7.23, 19.4], [3.2, 7.23, 19.43], [2.27, 2.35, 19.36], [0.9, 2.32, 19.41], [1.57, 4.98, 20.12], [3.84, 0.11, 20.24], [2.29, 8.73, 20.37], [4.56, 3.82, 20.31], [0.7, 7.54, 20.57], [2.95, 2.72, 20.5], [2.23, 5.26, 21.27], [3.6, 5.27, 21.35], [4.46, 0.46, 21.45], [1.29, 0.4, 21.46], [2.99, 7.96, 22.08], [0.65, 3.02, 22.05], [4.53, 6.79, 22.23], [2.29, 1.93, 22.09], [1.46, 5.51, 22.39], [3.76, 0.87, 22.52], [2.34, 7.48, 23.2], [1.04, 7.81, 23.49], [4.53, 3.35, 23.2], [3.15, 3.34, 23.26], [2.25, 4.84, 24.08], [3.16, 6.58, 23.9], [0.63, 3.78, 24.3], [2.99, 13.22, 6.78], [0.84, 0.98, 7.21], [4.53, 12.39, 7.31], [2.36, 13.81, 7.83], [0.97, 13.9, 7.81], [0.04, 0.03, 7.91], [3.33, 19.33, 7.65], [3.75, 11.74, 8.91], [1.5, 16.38, 8.68], [0.04, 15.32, 9.03], [2.28, 10.38, 8.91], [3.03, 14.21, 8.98], [0.72, 19.11, 9.03], [4.55, 11.97, 9.98], [1.34, 11.99, 9.86], [2.2, 16.79, 9.75], [3.59, 16.86, 9.73], [0.69, 14.53, 10.65], [2.99, 19.48, 10.62], [2.29, 13.41, 10.83], [4.56, 18.28, 10.73], [3.89, 12.29, 11.13], [1.57, 17.14, 10.97], [0.0, 14.89, 11.79], [3.2, 14.92, 11.73], [2.29, 10.0, 11.78], [0.91, 10.01, 11.74], [1.6, 12.65, 12.54], [3.88, 17.55, 12.54], [2.29, 16.38, 12.73], [4.57, 11.49, 12.73], [0.69, 15.21, 12.93], [2.97, 10.32, 12.93], [2.29, 12.98, 13.68], [3.66, 12.98, 13.68], [4.57, 17.87, 13.68], [1.38, 17.87, 13.68], [2.97, 15.64, 14.44], [0.69, 10.74, 14.44], [4.57, 14.47, 14.64], [2.29, 19.36, 14.64], [1.6, 13.3, 14.83], [3.88, 18.19, 14.83], [2.29, 15.96, 15.59], [0.91, 15.96, 15.59], [4.57, 11.06, 15.59], [3.19, 11.06, 15.59], [3.88, 13.72, 16.35], [1.6, 18.62, 16.35], [4.57, 17.45, 16.54], [2.29, 12.55, 16.54], [2.97, 16.28, 16.74], [0.69, 11.38, 16.74], [4.57, 14.04, 17.5], [1.38, 14.04, 17.5], [2.29, 18.94, 17.5], [3.66, 18.94, 17.5], [0.69, 16.7, 18.25], [2.97, 11.81, 18.25], [2.29, 15.53, 18.45], [4.57, 10.64, 18.45], [3.88, 14.36, 18.65], [1.6, 19.26, 18.65], [4.56, 17.05, 19.37], [3.19, 17.02, 19.44], [2.3, 12.15, 19.38], [0.92, 12.12, 19.43], [1.63, 14.79, 20.19], [3.89, 9.89, 20.2], [2.26, 18.56, 20.41], [0.04, 13.63, 20.35], [0.7, 17.38, 20.51], [3.0, 12.49, 20.52], [2.29, 15.09, 21.36], [3.68, 15.1, 21.41], [4.55, 10.2, 21.39], [1.36, 10.16, 21.43], [2.9, 17.73, 22.16], [0.73, 12.78, 22.1], [4.55, 16.7, 22.11], [2.37, 11.68, 22.13], [1.58, 15.36, 22.49], [3.86, 10.53, 22.51], [2.14, 17.77, 23.35], [0.8, 17.73, 23.36], [0.01, 13.12, 23.24], [3.2, 13.02, 23.2], [2.24, 14.44, 24.12], [2.83, 17.77, 24.55], [0.6, 13.6, 24.36], [2.41, 19.52, 46.16], [0.12, 1.27, 46.98], [0.12, 15.71, 44.54], [2.41, 17.38, 44.41], [2.41, 19.05, 42.14], [0.12, 1.12, 42.14], [0.12, 2.73, 39.82], [2.41, 17.44, 39.82], [2.41, 19.05, 37.5], [0.12, 1.12, 37.5], [0.12, 15.78, 35.18], [2.41, 17.44, 35.18], [2.41, 19.05, 32.86], [0.12, 1.12, 32.86], [0.12, 15.78, 30.54], [2.41, 17.44, 30.54], [2.35, 18.99, 28.16], [0.06, 1.03, 28.25], [3.91, 15.1, 25.96], [1.8, 17.1, 26.15], [2.41, 6.47, 46.16], [0.12, 7.8, 46.98], [0.12, 2.66, 44.54], [2.41, 4.33, 44.41], [2.41, 5.99, 42.14], [0.12, 7.65, 42.14], [0.12, 9.26, 39.82], [2.41, 4.38, 39.82], [2.41, 5.99, 37.5], [0.12, 7.65, 37.5], [0.12, 2.73, 35.18], [2.41, 4.38, 35.18], [2.41, 5.99, 32.86], [0.12, 7.65, 32.86], [0.12, 2.73, 30.54], [2.41, 4.38, 30.54], [2.42, 6.61, 28.74], [0.14, 8.0, 28.08], [0.29, 3.11, 26.45], [2.58, 4.62, 26.65], [2.41, 12.99, 46.16], [0.12, 14.33, 46.98], [0.12, 9.19, 44.54], [2.41, 10.85, 44.41], [2.41, 12.52, 42.14], [0.12, 14.17, 42.14], [0.12, 15.78, 39.82], [2.41, 10.91, 39.82], [2.41, 12.52, 37.5], [0.12, 14.17, 37.5], [0.12, 9.26, 35.18], [2.41, 10.91, 35.18], [2.41, 12.52, 32.86], [0.12, 14.17, 32.86], [0.12, 9.26, 30.54], [2.41, 10.91, 30.54], [2.55, 12.21, 28.02], [0.27, 13.99, 28.3], [0.11, 9.54, 24.61], [2.41, 10.75, 25.62]], "relaxed_positions_A": [[2.99, 3.42, 6.78], [0.84, 10.77, 7.21], [4.53, 2.6, 7.31], [2.36, 4.02, 7.83], [0.97, 4.11, 7.81], [0.04, 9.82, 7.91], [3.33, 9.54, 7.65], [3.75, 1.95, 8.91], [1.5, 6.59, 8.68], [0.04, 5.53, 9.03], [2.28, 0.59, 8.91], [3.03, 4.42, 8.98], [0.72, 9.32, 9.03], [4.55, 2.18, 9.98], [1.34, 2.19, 9.86], [2.2, 7.0, 9.75], [3.59, 7.07, 9.73], [0.69, 4.74, 10.65], [2.99, 9.69, 10.62], [2.29, 3.62, 10.83], [4.56, 8.49, 10.73], [3.89, 2.5, 11.13], [1.57, 7.35, 10.97], [0.0, 5.1, 11.79], [3.2, 5.13, 11.73], [2.29, 0.21, 11.78], [0.91, 0.22, 11.74], [1.6, 2.86, 12.54], [3.88, 7.76, 12.54], [2.29, 6.59, 12.73], [4.57, 1.69, 12.73], [0.69, 5.42, 12.93], [2.97, 0.52, 12.93], [2.29, 3.18, 13.68], [3.66, 3.18, 13.68], [4.57, 8.08, 13.68], [1.38, 8.08, 13.68], [2.97, 5.84, 14.44], [0.69, 0.95, 14.44], [4.57, 4.68, 14.64], [2.29, 9.57, 14.64], [1.6, 3.51, 14.83], [3.88, 8.4, 14.83], [2.29, 6.17, 15.59], [0.91, 6.17, 15.59], [4.57, 1.27, 15.59], [3.19, 1.27, 15.59], [3.88, 3.93, 16.35], [1.6, 8.83, 16.35], [4.57, 7.66, 16.54], [2.29, 2.76, 16.54], [2.97, 6.49, 16.74], [0.69, 1.59, 16.74], [4.57, 4.25, 17.5], [1.38, 4.25, 17.5], [2.29, 9.15, 17.5], [3.66, 9.15, 17.5], [0.69, 6.91, 18.25], [2.97, 2.02, 18.25], [2.29, 5.74, 18.45], [4.57, 0.85, 18.45], [3.88, 4.57, 18.65], [1.6, 9.47, 18.65], [0.0, 7.23, 19.41], [3.2, 7.22, 19.42], [2.27, 2.35, 19.37], [0.9, 2.33, 19.4], [1.57, 4.98, 20.11], [3.84, 0.11, 20.21], [2.29, 8.76, 20.39], [4.56, 3.84, 20.34], [0.7, 7.53, 20.57], [2.95, 2.73, 20.49], [2.24, 5.27, 21.27], [3.61, 5.28, 21.34], [4.47, 0.45, 21.42], [1.3, 0.4, 21.44], [2.99, 7.97, 22.06], [0.67, 3.02, 22.04], [4.55, 6.83, 22.27], [2.31, 1.93, 22.09], [1.47, 5.51, 22.39], [3.77, 0.86, 22.49], [2.37, 7.51, 23.2], [1.08, 7.81, 23.53], [4.55, 3.34, 23.2], [3.16, 3.32, 23.24], [2.27, 4.84, 24.06], [3.22, 6.59, 23.86], [0.65, 3.76, 24.29], [2.99, 13.22, 6.78], [0.84, 0.98, 7.21], [4.53, 12.39, 7.31], [2.36, 13.81, 7.83], [0.97, 13.9, 7.81], [0.04, 0.03, 7.91], [3.33, 19.33, 7.65], [3.75, 11.74, 8.91], [1.5, 16.38, 8.68], [0.04, 15.32, 9.03], [2.28, 10.38, 8.91], [3.03, 14.21, 8.98], [0.72, 19.11, 9.03], [4.55, 11.97, 9.98], [1.34, 11.99, 9.86], [2.2, 16.79, 9.75], [3.59, 16.86, 9.73], [0.69, 14.53, 10.65], [2.99, 19.48, 10.62], [2.29, 13.41, 10.83], [4.56, 18.28, 10.73], [3.89, 12.29, 11.13], [1.57, 17.14, 10.97], [0.0, 14.89, 11.79], [3.2, 14.92, 11.73], [2.29, 10.0, 11.78], [0.91, 10.01, 11.74], [1.6, 12.65, 12.54], [3.88, 17.55, 12.54], [2.29, 16.38, 12.73], [4.57, 11.49, 12.73], [0.69, 15.21, 12.93], [2.97, 10.32, 12.93], [2.29, 12.98, 13.68], [3.66, 12.98, 13.68], [4.57, 17.87, 13.68], [1.38, 17.87, 13.68], [2.97, 15.64, 14.44], [0.69, 10.74, 14.44], [4.57, 14.47, 14.64], [2.29, 19.36, 14.64], [1.6, 13.3, 14.83], [3.88, 18.19, 14.83], [2.29, 15.96, 15.59], [0.91, 15.96, 15.59], [4.57, 11.06, 15.59], [3.19, 11.06, 15.59], [3.88, 13.72, 16.35], [1.6, 18.62, 16.35], [4.57, 17.45, 16.54], [2.29, 12.55, 16.54], [2.97, 16.28, 16.74], [0.69, 11.38, 16.74], [4.57, 14.04, 17.5], [1.38, 14.04, 17.5], [2.29, 18.94, 17.5], [3.66, 18.94, 17.5], [0.69, 16.7, 18.25], [2.97, 11.81, 18.25], [2.29, 15.53, 18.45], [4.57, 10.64, 18.45], [3.88, 14.36, 18.65], [1.6, 19.26, 18.65], [4.56, 17.05, 19.38], [3.19, 17.03, 19.42], [2.29, 12.15, 19.38], [0.92, 12.13, 19.41], [1.61, 14.8, 20.17], [3.89, 9.89, 20.17], [2.27, 18.55, 20.43], [0.04, 13.61, 20.38], [0.69, 17.39, 20.51], [2.99, 12.5, 20.51], [2.29, 15.1, 21.34], [3.68, 15.11, 21.38], [4.54, 10.22, 21.37], [1.36, 10.17, 21.4], [2.92, 17.73, 22.15], [0.74, 12.79, 22.08], [4.57, 16.68, 22.13], [2.37, 11.67, 22.15], [1.57, 15.38, 22.47], [3.85, 10.57, 22.46], [2.16, 17.79, 23.33], [0.81, 17.76, 23.33], [0.04, 13.11, 23.24], [3.23, 13.05, 23.19], [2.28, 14.44, 24.12], [2.83, 17.81, 24.54], [0.65, 13.57, 24.35], [2.4, 19.6, 46.15], [0.12, 1.35, 46.97], [0.12, 15.79, 44.53], [2.4, 17.46, 44.4], [2.4, 19.13, 42.13], [0.12, 1.2, 42.13], [0.12, 2.81, 39.81], [2.4, 17.52, 39.81], [2.4, 19.13, 37.49], [0.12, 1.2, 37.49], [0.12, 15.86, 35.17], [2.4, 17.52, 35.17], [2.4, 19.13, 32.85], [0.12, 1.2, 32.85], [0.12, 15.86, 30.53], [2.4, 17.52, 30.53], [2.48, 19.08, 28.18], [0.16, 1.1, 28.29], [3.88, 15.31, 25.92], [1.71, 17.33, 26.15], [2.4, 6.55, 46.15], [0.12, 7.88, 46.97], [0.12, 2.74, 44.53], [2.4, 4.41, 44.4], [2.4, 6.07, 42.13], [0.12, 7.73, 42.13], [0.12, 9.34, 39.81], [2.4, 4.46, 39.81], [2.4, 6.07, 37.49], [0.12, 7.73, 37.49], [0.12, 2.81, 35.17], [2.4, 4.46, 35.17], [2.4, 6.07, 32.85], [0.12, 7.73, 32.85], [0.12, 2.81, 30.53], [2.4, 4.46, 30.53], [2.45, 6.63, 28.73], [0.17, 8.02, 28.07], [0.33, 3.16, 26.49], [2.62, 4.69, 26.61], [2.4, 13.07, 46.15], [0.12, 14.41, 46.97], [0.12, 9.27, 44.53], [2.4, 10.93, 44.4], [2.4, 12.6, 42.13], [0.12, 14.26, 42.13], [0.12, 15.86, 39.81], [2.4, 10.99, 39.81], [2.4, 12.6, 37.49], [0.12, 14.26, 37.49], [0.12, 9.34, 35.17], [2.4, 10.99, 35.17], [2.4, 12.6, 32.85], [0.12, 14.26, 32.85], [0.12, 9.34, 30.53], [2.4, 10.99, 30.53], [2.49, 12.28, 27.97], [0.19, 14.05, 28.25], [0.25, 9.23, 25.2], [2.53, 10.76, 25.55]], "largest_force_eV_per_A": 0.1}, "notes_on_the_results": {"warnings": ["GaBO₃'s bare levels, and so the dipole, are those of its partly filled plane, and may be far from a real surface's. So may the line-up, where the crystals hardly bond.", "The joined cell has rearranged, moving an atom of O in GaBO₃ by 2.1 Å, and another search could end elsewhere.", "Alone, the slab of GaBO₃ has rearranged, moving an atom of O by 2.2 Å, much as in the joined cell. Its bare levels are that slab's, and the work is measured against it."]}, "run_times": ["structure search with the learned potential PET-MAD and D3 (240 atoms): 1,193 s on 16 vCPUs (AMD EPYC).", "r²SCAN+rVV10 potentials and edges of a bulk crystal in our DFT code, 2 runs (2 to 10 atoms): 4 s each on 16 vCPUs (AMD EPYC).", "HSE06 band edges of a bulk crystal in our DFT code, 2 runs (2 to 10 atoms): 9 to 15 s each on 16 vCPUs (AMD EPYC, Intel Xeon).", "r²SCAN+rVV10 relaxation of a slab in our DFT code, 4 runs (60 to 240 atoms): 52 to 3,863 s each on 16 vCPUs (AMD EPYC, Intel Xeon).", "r²SCAN+rVV10 single point of a slab in our DFT code (240 atoms): 244 s on 60 vCPUs (AMD EPYC).", "r²SCAN+rVV10 single point of a slab in our DFT code, 2 runs (60 to 180 atoms): 86 to 140 s each on 16 vCPUs (AMD EPYC)."]}